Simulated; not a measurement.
{"formula": "GaSiS3", "space_group": "P-31m", "property": "effective masses", "method": {"name": "r²SCAN+rVV10 without spin–orbit coupling or phonons, as the bare bands' conductivity masses, averaged over each edge's carriers at 300 K", "program": "The DFT code and BoltzTraP2 26.3.1", "known_error": "In our tests against HSE06 with spin–orbit coupling, r²SCAN's mean masses were 8% off for the electrons of 12 semiconductors and 13% off for the holes of nine, which were mostly too light."}, "notes": ["A carrier's mass is the harmonic mean over directions.", "The distance to the next band is the least at one k-point, among the states within 0.1 eV of the edge.", "Coordinates of k are in the reciprocal axes of the conventional cell.", "The remaining notes are on the crystal's structure and ground state.", "The gap in r²SCAN+rVV10 is typically 20 to 30% too narrow, by our tests."], "caution": "Some of these results are doubtful; see the notes after them.", "values": {"electron_mass_mₑ": 0.64, "electron_masses_by_direction_mₑ": {"in the ab plane": 0.59, "along c": 0.78}, "electron_density_of_states_mass_mₑ": 1.8, "effective_density_of_conduction_states_at_300_K_per_cm3": 5.9e+19, "conduction_bottom_at": "near k = (0.62, −0.25, 0.32)", "distance_to_the_next_conduction_band_eV": 0.04, "hole_mass_mₑ": 1.4, "hole_masses_by_direction_mₑ": {"in the ab plane": 2.6, "along c": 0.77}, "hole_density_of_states_mass_mₑ": 5.9, "effective_density_of_valence_states_at_300_K_per_cm3": 3.6e+20, "valence_top_at": "near k = (0.29, 0.24, 0.14)", "distance_to_the_next_valence_band_eV": 0.37}, "structure": {"cell": {"a": 5.981, "c": 6.436}, "sites": [["Ga", "2c", "1/3", "2/3", 0], ["Si", "2e", 0, 0, 0.173], ["S", "6k", 0.3483, 0, 0.2448]], "relaxed_in": "r²SCAN+rVV10", "starting_structure": "a guess, made by putting other elements into a structure that a learned potential had relaxed, and scaling its cell"}, "ground_state": {"method": "r²SCAN+rVV10", "program": "dft", "energy_above_hull_meV_per_atom": 107, "magnetic_order": "none"}, "notes_on_the_results": {"notes": ["HSE06 puts the conduction bottom at Γ, so the electrons' masses may differ from these."]}, "run_times": {"this_property": ["r²SCAN+rVV10 single point with band energies, 2 runs (10 atoms, 4×4×4 k-mesh): 9 s (bands at 1 k-point) and 13 s (bands at 44 k-points) on 4 vCPUs (AMD EPYC).", "r²SCAN+rVV10 single point with band energies, 5 runs (10 atoms, 4×4×4 k-mesh): from 6 s (bands at 73 k-points) to 14 s (bands at 320 k-points) on 16 vCPUs (AMD EPYC), summing to 48 s.", "BoltzTraP2, band interpolation and Boltzmann transport (10 atoms, 4 bands, 569 irreducible k-points): 50 s on 4 vCPUs (AMD EPYC).", "Together these used 18 vCPU-minutes."]}}